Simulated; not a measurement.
{"series": "Selective deposition: each precursor on a layer of BuSH [butanethiol] on amorphous WO₃ with 4.1 OH per nm² (a model of tungsten's native oxide)", "what_changes": "the precursor", "about": "These values are gathered from the members' own records, and the series may have further members that aren't given here. A pair of members is compared in the methods that have both. The methods disagree on it if two put it in opposite orders, each by more than any stated margin, and it's otherwise too close to tell if one is within that margin. Signs are counted likewise. A percentage is null where the mean size is within the margin. Agreement between methods doesn't show that they're right.", "quantities": [{"quantity": "the whole precursor's adsorption energy on the full layer, in eV", "methods_and_checks": ["Plane-wave PAW DFT on slabs in the DFT code. Learned potentials proposed the structures, r²SCAN+rVV10 converged them, and any other method is a single point on those. Energies have no zero-point terms. Each member has the fastest of its searched reactions, by transition-state theory at 250 °C and 10 Pa, so the sort can change along the series. A product can fall back until its by-product leaves, or until a further step uses it up, which is assumed to take a second. An H atom that splits off an arriving molecule on a metal is assumed not to return. The layer is one packing in a small periodic cell, on an ideal slab, and a missing molecule repeats in every cell. A real layer has a range of gaps, and boundaries and dirt, and can spread aside to make room. A co-reactant can also change it, as by hydrolysing a silane's remaining ligands. So these numbers don't say whether a real film grows. No barrier in a layer has been checked against a measurement. Forty cases on layers were searched again, from another seed and with twice the effort. In r²SCAN+rVV10, 76 bound states moved by 0.06 eV on average (5% of the binding), and three were lower by 0.2 to 0.9 eV. 126 reactions' tops moved by 0.15 eV (13% of their mean distance from the gas's level): 12 were lower by 0.2 to 1.3 eV, and 14 higher by 0.2 to 1.0. So the fastest rate at 250 °C moved over a hundredfold on 17 of 75 faces. Both searches share their potentials and their rules for sites, and can miss the same path. These are calculated steps on ideal slabs, and no forecast of whether or where a film grows, even where the methods agree. A rule that we built on such steps called 22 of 50 published cases of selective deposition rightly (44%), where always saying “no selectivity” gets 25."], "members": [{"member": "MoCl₅ [molybdenum pentachloride]", "r²SCAN+rVV10": -0.67, "rev-vdW-DF2": -0.55, "optB88-vdW": -0.85, "HSE06-D3(BJ)": -0.8}, {"member": "MoO₂Cl₂ [dichlorodioxomolybdenum]", "r²SCAN+rVV10": -0.8, "rev-vdW-DF2": -0.59, "optB88-vdW": -0.86, "HSE06-D3(BJ)": -0.88}], "agreement": {"margin": 0.1, "all methods": {"on_each_member's_sign": {"agree": 2, "disagree": 0}, "on_each_pair's_order": {"agree": 0, "disagree": 0, "too_close_to_tell": 1}}, "rev-vdW-DF2 against r²SCAN+rVV10": {"on_each_member's_sign": {"agree": 2, "disagree": 0}, "on_each_pair's_order": {"agree": 0, "disagree": 0, "too_close_to_tell": 1}, "mean_difference": 0.165, "mean_absolute_difference_as_percent_of_the_mean_size": 22.4, "mean_absolute_difference_in_changes_between_members_as_percent_of_their_mean_size": 69.2}, "optB88-vdW against r²SCAN+rVV10": {"on_each_member's_sign": {"agree": 2, "disagree": 0}, "on_each_pair's_order": {"agree": 0, "disagree": 0, "too_close_to_tell": 1}, "mean_difference": -0.12, "mean_absolute_difference_as_percent_of_the_mean_size": 16.3, "mean_absolute_difference_in_changes_between_members_as_percent_of_their_mean_size": 92.3}, "HSE06-D3(BJ) against r²SCAN+rVV10": {"on_each_member's_sign": {"agree": 2, "disagree": 0}, "on_each_pair's_order": {"agree": 0, "disagree": 0, "too_close_to_tell": 1}, "mean_difference": -0.105, "mean_absolute_difference_as_percent_of_the_mean_size": 14.3, "mean_absolute_difference_in_changes_between_members_as_percent_of_their_mean_size": 38.5}}}, {"quantity": "the energy of the fastest reaction's top on the full layer, from the reactants, in eV"}, {"quantity": "the whole precursor's adsorption energy on the layer with one molecule missing, in eV", "methods_and_checks": ["Plane-wave PAW DFT on slabs in the DFT code. Learned potentials proposed the structures, r²SCAN+rVV10 converged them, and any other method is a single point on those. Energies have no zero-point terms. Each member has the fastest of its searched reactions, by transition-state theory at 250 °C and 10 Pa, so the sort can change along the series. A product can fall back until its by-product leaves, or until a further step uses it up, which is assumed to take a second. An H atom that splits off an arriving molecule on a metal is assumed not to return. The layer is one packing in a small periodic cell, on an ideal slab, and a missing molecule repeats in every cell. A real layer has a range of gaps, and boundaries and dirt, and can spread aside to make room. A co-reactant can also change it, as by hydrolysing a silane's remaining ligands. So these numbers don't say whether a real film grows. No barrier in a layer has been checked against a measurement. Forty cases on layers were searched again, from another seed and with twice the effort. In r²SCAN+rVV10, 76 bound states moved by 0.06 eV on average (5% of the binding), and three were lower by 0.2 to 0.9 eV. 126 reactions' tops moved by 0.15 eV (13% of their mean distance from the gas's level): 12 were lower by 0.2 to 1.3 eV, and 14 higher by 0.2 to 1.0. So the fastest rate at 250 °C moved over a hundredfold on 17 of 75 faces. Both searches share their potentials and their rules for sites, and can miss the same path. These are calculated steps on ideal slabs, and no forecast of whether or where a film grows, even where the methods agree. A rule that we built on such steps called 22 of 50 published cases of selective deposition rightly (44%), where always saying “no selectivity” gets 25."], "members": [{"member": "MoCl₅ [molybdenum pentachloride]", "r²SCAN+rVV10": -1.34, "rev-vdW-DF2": -1.21, "optB88-vdW": -1.55, "HSE06-D3(BJ)": -1.53}, {"member": "MoO₂Cl₂ [dichlorodioxomolybdenum]", "r²SCAN+rVV10": -0.89, "rev-vdW-DF2": -0.74, "optB88-vdW": -1.01, "HSE06-D3(BJ)": -1.04, "ωB97M-V": -0.89}], "agreement": {"margin": 0.1, "all methods": {"on_each_member's_sign": {"agree": 2, "disagree": 0}, "on_each_pair's_order": {"agree": 1, "disagree": 0}}, "rev-vdW-DF2 against r²SCAN+rVV10": {"on_each_member's_sign": {"agree": 2, "disagree": 0}, "on_each_pair's_order": {"agree": 1, "disagree": 0}, "mean_difference": 0.14, "mean_absolute_difference_as_percent_of_the_mean_size": 12.6, "mean_absolute_difference_in_changes_between_members_as_percent_of_their_mean_size": 4.4}, "optB88-vdW against r²SCAN+rVV10": {"on_each_member's_sign": {"agree": 2, "disagree": 0}, "on_each_pair's_order": {"agree": 1, "disagree": 0}, "mean_difference": -0.165, "mean_absolute_difference_as_percent_of_the_mean_size": 14.8, "mean_absolute_difference_in_changes_between_members_as_percent_of_their_mean_size": 20.0}, "HSE06-D3(BJ) against r²SCAN+rVV10": {"on_each_member's_sign": {"agree": 2, "disagree": 0}, "on_each_pair's_order": {"agree": 1, "disagree": 0}, "mean_difference": -0.17, "mean_absolute_difference_as_percent_of_the_mean_size": 15.2, "mean_absolute_difference_in_changes_between_members_as_percent_of_their_mean_size": 8.9}}}, {"quantity": "the energy of the fastest reaction's top on the layer with one molecule missing, from the reactants, in eV"}]}